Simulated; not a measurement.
{"formula": "Sr4HfP4", "space_group": "P-43n", "property": "effective masses", "method": {"name": "r²SCAN+rVV10 without spin–orbit coupling or phonons, as the bare bands' conductivity masses, averaged over each edge's carriers at 300 K", "program": "The DFT code and BoltzTraP2 26.3.1", "known_error": "We have no test on bands as narrow as its holes', whose masses depend strongly on the functional, and whose real carriers often hop as small polarons, while in our tests the electrons' masses of 12 semiconductors were 8% off HSE06's."}, "notes": ["The distance to the next band is the least at one k-point, among the states within 0.1 eV of the edge.", "Spin–orbit coupling splits a degenerate valence top, and in our tests on nine cubic crystals made the holes' density-of-states mass 1.8 times lighter.", "The remaining notes are on the crystal's structure and ground state.", "The gap in r²SCAN+rVV10 is typically 20 to 30% too narrow, by our tests."], "values": {"electron_mass_mₑ": 0.64, "electron_density_of_states_mass_mₑ": 1.0, "effective_density_of_conduction_states_at_300_K_per_cm3": 2.6e+19, "conduction_bottom_at": "Γ", "distance_to_the_next_conduction_band_eV": 0.0, "hole_mass_mₑ": 3.0, "hole_density_of_states_mass_mₑ": 5.5, "effective_density_of_valence_states_at_300_K_per_cm3": 3.3e+20, "valence_top_at": "Γ", "distance_to_the_next_valence_band_eV": 0.0}, "structure": {"cell": {"a": 12.745}, "sites": [["Sr", "8e", 0.1504, 0.1504, 0.1504], ["Sr", "24i", 0.0918, 0.3501, 0.8607], ["Hf", "2a", 0, 0, 0], ["Hf", "6c", 0.25, 0.5, 0], ["P", "8e", 0.3882, 0.3882, 0.3882], ["P", "24i", 0.1103, 0.357, 0.6181]], "relaxed_in": "r²SCAN+rVV10", "starting_structure": "a guess, made by putting other elements into another crystal's structure, and relaxing or resizing it with learned potentials"}, "ground_state": {"method": "r²SCAN+rVV10", "program": "dft", "energy_above_hull_meV_per_atom": 0, "magnetic_order": "none"}, "notes_on_the_results": {"notes": ["Two bands meet at the conduction bottom, to within 5 meV.", "Three bands meet at the valence top, to within 5 meV."]}, "run_times": {"this_property": ["r²SCAN+rVV10 single point with band energies, 6 runs (72 atoms, 4 k-points): from 51 s (bands at 6 k-points) to 72 min (bands at 320 k-points) on 16 vCPUs (Intel Xeon), summing to 2.1 h.", "BoltzTraP2, band interpolation and Boltzmann transport (72 atoms, 30 bands, 78 irreducible k-points): 4 s on 4 vCPUs (AMD EPYC).", "Together these used 33 vCPU-hours."]}}